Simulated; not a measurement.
{"series": "O replaced by S, on bare bixbyite In₂O₃(111)", "what_changes": "the coverage", "about": "These values are gathered from the members' own records, and the series may have further members that aren't given here. A pair of members is compared in the methods that have both. The methods disagree on it if two put it in opposite orders, each by more than any stated margin, and it's otherwise too close to tell if one is within that margin. Signs are counted likewise. A percentage is null where the mean size is within the margin. Agreement between methods doesn't show that they're right.", "quantities": [{"quantity": "the mean energy of O(surface) + H₂S(g) → S(surface) + H₂O(g), in eV", "methods_and_checks": ["r²SCAN+rVV10, on the lowest structures that a search on learned potentials and DFT's relaxations found. A mean or a change counts from the starting surface. RPBE, rev-vdW-DF2 and HSE06 are single points on the r²SCAN+rVV10 structures and lattice, and of those only rev-vdW-DF2 has dispersion. The cell keeps the untreated lattice, so a modified layer can be strained. Energies have no zero-point, thermal or spin–orbit terms, and none is a barrier. These values haven't been checked against measurements."], "members": [{"member": "0.6 per nm², or 1 for each (1×1) cell of the unreconstructed face", "note": "The added atoms lie on the surface, and break none of its back bonds.", "r²SCAN+rVV10": -1.36, "RPBE": -1.12, "rev-vdW-DF2": -1.24, "HSE06": -1.48}, {"member": "1.7 per nm², or 3 for each (1×1) cell of the unreconstructed face", "note": "The added atoms lie on the surface, and break none of its back bonds.", "r²SCAN+rVV10": -1.31, "RPBE": -1.11, "rev-vdW-DF2": -1.23, "HSE06": -1.41}, {"member": "3.4 per nm², or 6 for each (1×1) cell of the unreconstructed face", "note": "The added atoms lie on the surface, and break none of its back bonds.", "r²SCAN+rVV10": -1.19, "RPBE": -1.01, "rev-vdW-DF2": -1.13, "HSE06": -1.3}, {"member": "5.1 per nm², or 9 for each (1×1) cell of the unreconstructed face", "note": "The added atoms lie on the surface, and break none of its back bonds.", "r²SCAN+rVV10": -1.01, "RPBE": -0.85, "rev-vdW-DF2": -0.97, "HSE06": -1.11}, {"member": "6.8 per nm², or 12 for each (1×1) cell of the unreconstructed face", "note": "The added atoms lie on the surface, and break none of its back bonds.", "r²SCAN+rVV10": -0.82, "RPBE": -0.69, "rev-vdW-DF2": -0.81, "HSE06": -0.92}, {"member": "10.1 per nm², or 18 for each (1×1) cell of the unreconstructed face", "note": "Back bonds broken in the cell, besides those of the atoms that were exchanged: 1. Added atoms that lie beneath a neighbour: 5. Atoms other than H, N, O, S and halogens that lie over 1.2 Å from the starting places that they best match: 3 In (up to 1.8 Å; 1 lifted by over 1.5 Å, and at most 1.7).", "r²SCAN+rVV10": -0.58, "RPBE": -0.55, "rev-vdW-DF2": -0.62, "HSE06": -0.72}], "agreement": {"margin": 0.03, "all methods": {"on_each_member's_sign": {"agree": 6, "disagree": 0}, "on_each_pair's_order": {"agree": 14, "disagree": 0, "too_close_to_tell": 1}}, "RPBE against r²SCAN+rVV10": {"on_each_member's_sign": {"agree": 6, "disagree": 0}, "on_each_pair's_order": {"agree": 14, "disagree": 0, "too_close_to_tell": 1}, "mean_difference": 0.157, "mean_absolute_difference_as_percent_of_the_mean_size": 15.0, "mean_absolute_difference_in_changes_between_members_as_percent_of_their_mean_size": 23.1}, "rev-vdW-DF2 against r²SCAN+rVV10": {"on_each_member's_sign": {"agree": 6, "disagree": 0}, "on_each_pair's_order": {"agree": 14, "disagree": 0, "too_close_to_tell": 1}, "mean_difference": 0.045, "mean_absolute_difference_as_percent_of_the_mean_size": 5.6, "mean_absolute_difference_in_changes_between_members_as_percent_of_their_mean_size": 18.6}, "HSE06 against r²SCAN+rVV10": {"on_each_member's_sign": {"agree": 6, "disagree": 0}, "on_each_pair's_order": {"agree": 15, "disagree": 0}, "mean_difference": -0.112, "mean_absolute_difference_as_percent_of_the_mean_size": 10.7, "mean_absolute_difference_in_changes_between_members_as_percent_of_their_mean_size": 4.9}}}, {"quantity": "the rise of the vacuum level over the slab's inside, in eV", "methods_and_checks": [{"for": ["0.6 per nm², or 1 for each (1×1) cell of the unreconstructed face", "1.7 per nm², or 3 for each (1×1) cell of the unreconstructed face", "3.4 per nm², or 6 for each (1×1) cell of the unreconstructed face", "5.1 per nm², or 9 for each (1×1) cell of the unreconstructed face", "6.8 per nm², or 12 for each (1×1) cell of the unreconstructed face"], "about": "r²SCAN+rVV10, on the lowest structures that a search on learned potentials and DFT's relaxations found. A mean or a change counts from the starting surface. RPBE, rev-vdW-DF2 and HSE06 are single points on the r²SCAN+rVV10 structures and lattice, and of those only rev-vdW-DF2 has dispersion. The cell keeps the untreated lattice, so a modified layer can be strained. Energies have no zero-point, thermal or spin–orbit terms, and none is a barrier. These values haven't been checked against measurements."}, {"for": ["10.1 per nm², or 18 for each (1×1) cell of the unreconstructed face"], "about": "r²SCAN+rVV10, on the lowest structures that a search on learned potentials and DFT's relaxations found. A mean or a change counts from the starting surface. RPBE, rev-vdW-DF2 and HSE06 are single points on the r²SCAN+rVV10 structures and lattice, and of those only rev-vdW-DF2 has dispersion. The cell keeps the untreated lattice, so a modified layer can be strained. Energies have no zero-point, thermal or spin–orbit terms, and none is a barrier. These values haven't been checked against measurements. A rebuilt layer's shift of levels depends on the structure that its search ended in, which all the methods share. In 76 such layers a second search moved it by a mean 22% (0.24 eV) in r²SCAN+rVV10, and by up to 2 eV, with a change of sign. It moved 78 plain overlayers' shifts by a mean 4%, and seven of those by 0.05 to 0.5 eV."}], "members": [{"member": "0.6 per nm², or 1 for each (1×1) cell of the unreconstructed face", "r²SCAN+rVV10": 0.15, "RPBE": 0.15, "rev-vdW-DF2": 0.12, "HSE06": 0.17}, {"member": "1.7 per nm², or 3 for each (1×1) cell of the unreconstructed face", "r²SCAN+rVV10": 0.31, "RPBE": 0.3, "rev-vdW-DF2": 0.23, "HSE06": 0.34}, {"member": "3.4 per nm², or 6 for each (1×1) cell of the unreconstructed face", "r²SCAN+rVV10": 0.63, "RPBE": 0.6, "rev-vdW-DF2": 0.48, "HSE06": 0.67}, {"member": "5.1 per nm², or 9 for each (1×1) cell of the unreconstructed face", "r²SCAN+rVV10": 0.81, "RPBE": 0.78, "rev-vdW-DF2": 0.63, "HSE06": 0.86}, {"member": "6.8 per nm², or 12 for each (1×1) cell of the unreconstructed face", "r²SCAN+rVV10": 1.1, "RPBE": 1.05, "rev-vdW-DF2": 0.88, "HSE06": 1.15}, {"member": "10.1 per nm², or 18 for each (1×1) cell of the unreconstructed face", "r²SCAN+rVV10": 1.18, "RPBE": 1.12, "rev-vdW-DF2": 0.94, "HSE06": 1.25}], "agreement": {"margin": 0.03, "all methods": {"on_each_member's_sign": {"agree": 6, "disagree": 0}, "on_each_pair's_order": {"agree": 15, "disagree": 0}}, "RPBE against r²SCAN+rVV10": {"on_each_member's_sign": {"agree": 6, "disagree": 0}, "on_each_pair's_order": {"agree": 15, "disagree": 0}, "mean_difference": -0.03, "mean_absolute_difference_as_percent_of_the_mean_size": 4.3, "mean_absolute_difference_in_changes_between_members_as_percent_of_their_mean_size": 5.5}, "rev-vdW-DF2 against r²SCAN+rVV10": {"on_each_member's_sign": {"agree": 6, "disagree": 0}, "on_each_pair's_order": {"agree": 15, "disagree": 0}, "mean_difference": -0.15, "mean_absolute_difference_as_percent_of_the_mean_size": 21.5, "mean_absolute_difference_in_changes_between_members_as_percent_of_their_mean_size": 19.5}, "HSE06 against r²SCAN+rVV10": {"on_each_member's_sign": {"agree": 6, "disagree": 0}, "on_each_pair's_order": {"agree": 15, "disagree": 0}, "mean_difference": 0.0433, "mean_absolute_difference_as_percent_of_the_mean_size": 6.2, "mean_absolute_difference_in_changes_between_members_as_percent_of_their_mean_size": 4.2}}}, {"quantity": "the mean energy of O(surface) + H₂S(g) → S(surface) + H₂O(g), with the RPA, in eV", "methods_and_checks": ["r²SCAN+rVV10, as for the other mean energy. The RPA is exact exchange and the random-phase approximation's correlation on PBEsol's orbitals, in the DFT code, as single points without spin on the r²SCAN+rVV10 structures, and rSE adds renormalised single excitations. The slabs have one shifted k-point, or 2×2 where that needed a large correction, and 10 Å or more of vacuum, and the response a cutoff of 200 eV, with the DFT code's own corrections for the mesh and that cutoff. A 2×2 mesh moved three such energies by at most 2%, and six with large corrections by 1 to 22% (about 0.02 eV at most). 400 eV moved three on Si(100) by about 1%. These values haven't been checked against measurements."], "members": [{"member": "0.6 per nm², or 1 for each (1×1) cell of the unreconstructed face", "r²SCAN+rVV10": -1.36, "RPA": -1.34, "RPA+rSE": -1.02}, {"member": "1.7 per nm², or 3 for each (1×1) cell of the unreconstructed face", "r²SCAN+rVV10": -1.31, "RPA": -1.28, "RPA+rSE": -0.98}, {"member": "3.4 per nm², or 6 for each (1×1) cell of the unreconstructed face", "r²SCAN+rVV10": -1.19, "RPA": -1.17, "RPA+rSE": -0.89}, {"member": "5.1 per nm², or 9 for each (1×1) cell of the unreconstructed face", "r²SCAN+rVV10": -1.01, "RPA": -1.0, "RPA+rSE": -0.72}, {"member": "6.8 per nm², or 12 for each (1×1) cell of the unreconstructed face", "r²SCAN+rVV10": -0.82, "RPA": -0.82, "RPA+rSE": -0.55}, {"member": "10.1 per nm², or 18 for each (1×1) cell of the unreconstructed face", "r²SCAN+rVV10": -0.58, "RPA": -0.59, "RPA+rSE": -0.33}], "agreement": {"margin": 0.03, "all methods": {"on_each_member's_sign": {"agree": 6, "disagree": 0}, "on_each_pair's_order": {"agree": 15, "disagree": 0}}, "RPA against r²SCAN+rVV10": {"on_each_member's_sign": {"agree": 6, "disagree": 0}, "on_each_pair's_order": {"agree": 15, "disagree": 0}, "mean_difference": 0.0117, "mean_absolute_difference_as_percent_of_the_mean_size": 1.4, "mean_absolute_difference_in_changes_between_members_as_percent_of_their_mean_size": 4.9}, "RPA+rSE against r²SCAN+rVV10": {"on_each_member's_sign": {"agree": 6, "disagree": 0}, "on_each_pair's_order": {"agree": 15, "disagree": 0}, "mean_difference": 0.297, "mean_absolute_difference_as_percent_of_the_mean_size": 28.4, "mean_absolute_difference_in_changes_between_members_as_percent_of_their_mean_size": 11.5}}}]}